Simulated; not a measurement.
{"formula": "AgB2O4", "space_group": "I-42d", "property": "orbital make-up of the electronic states", "method": {"name": "r²SCAN, with Löwdin's projections of the states", "program": "our DFT code", "known_error": "In our tests on 61 crystals, our DFT code and VASP agreed within 0.05 eV on a centre and 1 point on a share nine times in ten, but another choice of orbitals often changes a share by 10 to 60% of itself, and typically moves a centre by 0.1 eV, or by 0.3 for an early metal's d and 0.7 for a metal's p."}, "notes": ["Our DFT code projects the states on free atoms' orbitals, made orthogonal by Löwdin's method, and our own script averages over energy, so counts and shares are approximate.", "A shell's centre is the mean energy of the middle 80% of its filled states, over all its element's atoms, and its marks are the means around their 10% and 90% points. Its count includes its share of the bonds, so a formally empty shell has one too.", "What a shell has below the lowest energy that is counted, as in the 2s bands of N, O and F, is left out, so its count can be short.", "Energies are from the valence-band top, and states are counted down to −12 eV. A shell may have gaps between its marks, so its centre is a mean and needn't be a level. Weight in a distant band can pull a mark far out, and the centre too.", "The shares of the highest filled and the lowest empty state are means over any states that are degenerate with them. Those within 0.3 eV can differ, since a flatter band nearby can outweigh that state.", "The rest of the states lies in shells that aren't named, such as most elements' outer s, or in no orbital, as between the atoms. Most metals' empty p shells aren't projected on, so their neighbours' counts and shares take in part of that weight.", "The remaining notes are on the crystal's structure and ground state.", "r²SCAN can choose the wrong magnetic order, or give one to a crystal that really has none."], "caution": "The crystal's structure or ground state is in some doubt; see the notes after the results.", "values": {"filled_shells": {"Ag 4d": {"electrons_per_atom": 9.4, "centre_eV": -3.34, "lower_mark_eV": -5.5, "upper_mark_eV": -1.6}, "B 2p": {"electrons_per_atom": 1.1, "centre_eV": -6.66, "lower_mark_eV": -8.8, "upper_mark_eV": -3.4}, "O 2p": {"electrons_per_atom": 4.9, "centre_eV": -4.3, "lower_mark_eV": -8.5, "upper_mark_eV": -1.3}}, "shares_within_0.3_eV_of_the_valence_band_top_percent": {"O 2p": 58, "Ag 4d": 36, "B 2p": 1, "the rest": 5}, "shares_within_0.3_eV_of_the_conduction_band_bottom_percent": {"Ag 4d": 47, "O 2p": 46, "B 2p": 1, "the rest": 5}, "shares_of_the_highest_filled_state_percent": {"O 2p": 63, "Ag 4d": 33, "B 2p": 1, "the rest": 4}, "shares_of_the_lowest_empty_state_percent": {"Ag 4d": 48, "O 2p": 45, "B 2p": 2, "the rest": 5}, "other_spins_edge_below_the_valence_band_top_eV": 0.24, "other_spins_edge_above_the_conduction_band_bottom_eV": 0.02, "top_and_bottom_have_opposite_spins": false}, "structure": {"cell": {"a": 11.909, "c": 5.828}, "sites": [["Ag", "4a", 0, 0, 0], ["Ag", "8d", 0.4194, 0.25, 0.125], ["B", "8d", 0.9997, 0.25, 0.125], ["B", "16e", 0.1492, 0.6851, 0.4451], ["O", "8d", 0.2448, 0.25, 0.125], ["O", "8d", 0.5944, 0.25, 0.125], ["O", "16e", 0.0694, 0.6685, 0.2531], ["O", "16e", 0.0724, 0.1821, 0.2794]], "relaxed_in": "r²SCAN", "starting_structure": "a guess, made by putting other elements into another crystal's structure, and relaxing or resizing it with learned potentials"}, "ground_state": {"method": "r²SCAN", "program": "our DFT code", "energy_above_hull_meV_per_atom": 0, "magnetic_order": "ferrimagnetic", "kind_of_order_is_decided_in_this_method": false}, "notes_on_the_results": {"notes": ["The remaining notes are on the crystal's structure and ground state.", "The magnetic order is undecided, since the lowest states are too close to rank with confidence.", "Without a U, the gap in r²SCAN of a compound with moments on an open d shell can be several times too narrow."]}, "run_times": {"this_property": ["Our DFT code, r²SCAN single point with density of states (42 atoms, 6×6×6 k-mesh, 11×11×11 k-mesh for the density of states, spin-polarised): 10 min on 16 vCPUs (AMD EPYC)."]}}